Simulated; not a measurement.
{"series": "Light impurities in ZrSi₂, at Si vacancies", "what_changes": "the guest", "about": "These values are gathered from the members' own records, and the series may have further members that aren't given here. A pair of members is compared in the methods that have both. The methods disagree on it if two put it in opposite orders, each by more than any stated margin, and it's otherwise too close to tell if one is within that margin. Signs are counted likewise. A percentage is null where the mean size is within the margin. Agreement between methods doesn't show that they're right.", "quantities": [{"quantity": "the static solution energy from the guest's element, with the removed atom going to its own pure element, in eV", "methods_and_checks": ["Calculated in VASP, in an ideal crystal, at r²SCAN's structures, which began from learned potentials' searches. The other methods are single points. We found no sound measurement for this sort of guest and host, so these values are unchecked."], "members": [{"member": "H", "note": "The guest's element is taken as H₂ gas. Si has 2 kinds of site, and its lowest vacancy found is on the Wyckoff site 4c with or without the guest.", "r²SCAN": 0.87, "r²SCAN+rVV10": 0.91, "PBEsol": 1.13, "RPBE": 1.06}, {"member": "He", "note": "The guest's element is taken as He gas. Si has 2 kinds of site, and its lowest vacancy found is on the Wyckoff site 4c with or without the guest.", "r²SCAN": 2.17, "r²SCAN+rVV10": 2.24, "PBEsol": 2.54, "RPBE": 2.33}, {"member": "B", "note": "The guest's element is taken as α-rhombohedral B. Si has 2 kinds of site, and its lowest vacancy found is on the Wyckoff site 4c with or without the guest.", "r²SCAN": 0.27, "r²SCAN+rVV10": 0.29, "PBEsol": 0.58, "RPBE": 0.39}, {"member": "C", "note": "The guest's element is taken as diamond, which is not its standard state. Si has 2 kinds of site, and its lowest vacancy found is on the Wyckoff site 4c with or without the guest.", "r²SCAN": 1.97, "r²SCAN+rVV10": 2.01, "PBEsol": 2.31, "RPBE": 2.02}, {"member": "N", "note": "The guest's element is taken as N₂ gas. Si has 2 kinds of site, and its lowest vacancy found is on the Wyckoff site 4c with or without the guest.", "r²SCAN": 1.1, "r²SCAN+rVV10": 1.1, "PBEsol": 1.51, "RPBE": 1.61}, {"member": "O", "note": "The guest's element is taken as O₂ gas. Si has 2 kinds of site, and its lowest vacancy found is on the Wyckoff site 4c with or without the guest.", "r²SCAN": -1.72, "r²SCAN+rVV10": -1.72, "PBEsol": -1.13, "RPBE": -1.11}, {"member": "F", "note": "The guest's element is taken as F₂ gas. Si has 2 kinds of site, and its lowest vacancy found is on the Wyckoff site 4c with or without the guest.", "r²SCAN": -1.98, "r²SCAN+rVV10": -1.99, "PBEsol": -1.26, "RPBE": -1.33}, {"member": "P", "note": "The guest's element is taken as P₂ gas, which is not its standard state. In the lowest interstitial at least one of the host's atoms has left its own site, which may take a high barrier. The values assume that such an atom stays near, though it may go off altogether and leave the guest with a vacancy. By the quicker settings, the guest in the undisturbed crystal lies about 1.2 eV higher, and would have a higher solution energy, a stronger binding to vacancies and perhaps a lower barrier, by up to that much. Si has 2 kinds of site, and its lowest vacancy found is on the Wyckoff site 4c with or without the guest. Its own record lists a doubt.", "r²SCAN": -1.05, "r²SCAN+rVV10": -1.22, "PBEsol": -1.16, "RPBE": -0.64}, {"member": "S", "note": "The guest's element is taken as S₂ gas, which is not its standard state. Si has 2 kinds of site, and its lowest vacancy found is on the Wyckoff site 4c alone, and on another site 4c with the guest, so the binding energy includes that move.", "r²SCAN": -0.26, "r²SCAN+rVV10": -0.39, "PBEsol": -0.27, "RPBE": 0.15}, {"member": "Cl", "note": "The guest's element is taken as Cl₂ gas. Si has 2 kinds of site, and its lowest vacancy found is on the Wyckoff site 4c alone, and on another site 4c with the guest, so the binding energy includes that move.", "r²SCAN": 1.05, "r²SCAN+rVV10": 0.96, "PBEsol": 1.34, "RPBE": 1.52}, {"member": "Ar", "note": "The guest's element is taken as Ar gas. Si has 2 kinds of site, and its lowest vacancy found is on the Wyckoff site 4c alone, and on another site 4c with the guest, so the binding energy includes that move.", "r²SCAN": 5.38, "r²SCAN+rVV10": 5.33, "PBEsol": 5.59, "RPBE": 5.73}, {"member": "Br", "note": "The guest's element is taken as Br₂ gas, which is not its standard state. In the lowest interstitial at least one of the host's atoms has left its own site, which may take a high barrier. The values assume that such an atom stays near, though it may go off altogether and leave the guest with a vacancy. Si has 2 kinds of site, and its lowest vacancy found is on the Wyckoff site 4c alone, and on another site 4c with the guest, so the binding energy includes that move. Its own record lists a doubt.", "r²SCAN": 1.76, "r²SCAN+rVV10": 1.64, "PBEsol": 1.85, "RPBE": 2.16}, {"member": "I", "note": "The guest's element is taken as I₂ gas, which is not its standard state. In the lowest interstitial at least one of the host's atoms has left its own site, which may take a high barrier. The values assume that such an atom stays near, though it may go off altogether and leave the guest with a vacancy. Si has 2 kinds of site, and its lowest vacancy found is on the Wyckoff site 4c alone, and on another site 4c with the guest, so the binding energy includes that move. Its own record lists a doubt.", "r²SCAN": 2.98, "r²SCAN+rVV10": 2.79, "PBEsol": 2.8, "RPBE": 3.25}], "agreement": {"margin": 0.03, "all methods": {"on_each_member's_sign": {"agree": 12, "disagree": 1}, "on_each_pair's_order": {"agree": 76, "disagree": 1, "too_close_to_tell": 1}}, "r²SCAN+rVV10 against r²SCAN": {"on_each_member's_sign": {"agree": 13, "disagree": 0}, "on_each_pair's_order": {"agree": 78, "disagree": 0}, "mean_difference": -0.0454, "mean_absolute_difference_as_percent_of_the_mean_size": 4.1, "mean_absolute_difference_in_changes_between_members_as_percent_of_their_mean_size": 4.4}, "PBEsol against r²SCAN": {"on_each_member's_sign": {"agree": 13, "disagree": 0}, "on_each_pair's_order": {"agree": 77, "disagree": 0, "too_close_to_tell": 1}, "mean_difference": 0.253, "mean_absolute_difference_as_percent_of_the_mean_size": 17.2, "mean_absolute_difference_in_changes_between_members_as_percent_of_their_mean_size": 13.0}, "RPBE against r²SCAN": {"on_each_member's_sign": {"agree": 12, "disagree": 1}, "on_each_pair's_order": {"agree": 77, "disagree": 1}, "mean_difference": 0.354, "mean_absolute_difference_as_percent_of_the_mean_size": 20.4, "mean_absolute_difference_in_changes_between_members_as_percent_of_their_mean_size": 9.5}}}, {"quantity": "the static binding energy of an interstitial guest to the vacancy, positive where they attract, in eV", "methods_and_checks": ["Calculated in VASP, in an ideal crystal, at r²SCAN's structures, which began from learned potentials' searches. The other methods are single points. We found no sound measurement for this sort of guest and host, so these values are unchecked."], "members": [{"member": "H", "note": "Si has 2 kinds of site, and its lowest vacancy found is on the Wyckoff site 4c with or without the guest.", "r²SCAN": 0.96, "r²SCAN+rVV10": 0.98, "PBEsol": 1.02, "RPBE": 0.95}, {"member": "He", "note": "Si has 2 kinds of site, and its lowest vacancy found is on the Wyckoff site 4c with or without the guest.", "r²SCAN": 1.8, "r²SCAN+rVV10": 1.81, "PBEsol": 1.73, "RPBE": 1.72}, {"member": "B", "note": "Si has 2 kinds of site, and its lowest vacancy found is on the Wyckoff site 4c with or without the guest.", "r²SCAN": 3.02, "r²SCAN+rVV10": 3.09, "PBEsol": 3.07, "RPBE": 2.89}, {"member": "C", "note": "Si has 2 kinds of site, and its lowest vacancy found is on the Wyckoff site 4c with or without the guest.", "r²SCAN": 1.54, "r²SCAN+rVV10": 1.65, "PBEsol": 1.78, "RPBE": 1.45}, {"member": "N", "note": "Si has 2 kinds of site, and its lowest vacancy found is on the Wyckoff site 4c with or without the guest.", "r²SCAN": 0.94, "r²SCAN+rVV10": 0.95, "PBEsol": 0.94, "RPBE": 0.87}, {"member": "O", "note": "Si has 2 kinds of site, and its lowest vacancy found is on the Wyckoff site 4c with or without the guest.", "r²SCAN": 1.1, "r²SCAN+rVV10": 1.14, "PBEsol": 1.27, "RPBE": 1.14}, {"member": "F", "note": "Si has 2 kinds of site, and its lowest vacancy found is on the Wyckoff site 4c with or without the guest.", "r²SCAN": 1.9, "r²SCAN+rVV10": 1.96, "PBEsol": 2.09, "RPBE": 1.95}, {"member": "P", "note": "In the lowest interstitial at least one of the host's atoms has left its own site, which may take a high barrier. The values assume that such an atom stays near, though it may go off altogether and leave the guest with a vacancy. By the quicker settings, the guest in the undisturbed crystal lies about 1.2 eV higher, and would have a higher solution energy, a stronger binding to vacancies and perhaps a lower barrier, by up to that much. Si has 2 kinds of site, and its lowest vacancy found is on the Wyckoff site 4c with or without the guest. Its own record lists a doubt.", "r²SCAN": 3.91, "r²SCAN+rVV10": 4.01, "PBEsol": 4.19, "RPBE": 3.78}, {"member": "S", "note": "Si has 2 kinds of site, and its lowest vacancy found is on the Wyckoff site 4c alone, and on another site 4c with the guest, so the binding energy includes that move.", "r²SCAN": 3.66, "r²SCAN+rVV10": 3.75, "PBEsol": 3.85, "RPBE": 3.53}, {"member": "Cl", "note": "Si has 2 kinds of site, and its lowest vacancy found is on the Wyckoff site 4c alone, and on another site 4c with the guest, so the binding energy includes that move.", "r²SCAN": 3.61, "r²SCAN+rVV10": 3.69, "PBEsol": 3.8, "RPBE": 3.49}, {"member": "Ar", "note": "Si has 2 kinds of site, and its lowest vacancy found is on the Wyckoff site 4c alone, and on another site 4c with the guest, so the binding energy includes that move.", "r²SCAN": 3.62, "r²SCAN+rVV10": 3.69, "PBEsol": 3.82, "RPBE": 3.58}, {"member": "Br", "note": "In the lowest interstitial at least one of the host's atoms has left its own site, which may take a high barrier. The values assume that such an atom stays near, though it may go off altogether and leave the guest with a vacancy. Si has 2 kinds of site, and its lowest vacancy found is on the Wyckoff site 4c alone, and on another site 4c with the guest, so the binding energy includes that move. Its own record lists a doubt.", "r²SCAN": 3.96, "r²SCAN+rVV10": 4.05, "PBEsol": 4.24, "RPBE": 3.85}, {"member": "I", "note": "In the lowest interstitial at least one of the host's atoms has left its own site, which may take a high barrier. The values assume that such an atom stays near, though it may go off altogether and leave the guest with a vacancy. Si has 2 kinds of site, and its lowest vacancy found is on the Wyckoff site 4c alone, and on another site 4c with the guest, so the binding energy includes that move. Its own record lists a doubt.", "r²SCAN": 3.99, "r²SCAN+rVV10": 4.09, "PBEsol": 4.28, "RPBE": 3.88}], "agreement": {"margin": 0.03, "all methods": {"on_each_member's_sign": {"agree": 13, "disagree": 0}, "on_each_pair's_order": {"agree": 73, "disagree": 2, "too_close_to_tell": 3}}, "r²SCAN+rVV10 against r²SCAN": {"on_each_member's_sign": {"agree": 13, "disagree": 0}, "on_each_pair's_order": {"agree": 75, "disagree": 0, "too_close_to_tell": 3}, "mean_difference": 0.0654, "mean_absolute_difference_as_percent_of_the_mean_size": 2.5, "mean_absolute_difference_in_changes_between_members_as_percent_of_their_mean_size": 2.8}, "PBEsol against r²SCAN": {"on_each_member's_sign": {"agree": 13, "disagree": 0}, "on_each_pair's_order": {"agree": 73, "disagree": 1, "too_close_to_tell": 4}, "mean_difference": 0.159, "mean_absolute_difference_as_percent_of_the_mean_size": 6.5, "mean_absolute_difference_in_changes_between_members_as_percent_of_their_mean_size": 9.0}, "RPBE against r²SCAN": {"on_each_member's_sign": {"agree": 13, "disagree": 0}, "on_each_pair's_order": {"agree": 74, "disagree": 1, "too_close_to_tell": 3}, "mean_difference": -0.0715, "mean_absolute_difference_as_percent_of_the_mean_size": 3.3, "mean_absolute_difference_in_changes_between_members_as_percent_of_their_mean_size": 4.9}}}]}